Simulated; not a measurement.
{"property": "binding of a point defect to a dislocation", "host": "W", "host_structure": "bcc", "dislocation": "⟨100⟩ edge dislocation", "burgers_vector": "⟨100⟩, 3.15 Å long", "line": "⟨011⟩", "glide_plane": "{011}", "defect": "Sc in place of W", "series": ["Substitutes for W, and its vacancy, at the ⟨100⟩ edge dislocation in W, by defect", "Sc in place of W at the dislocations of W, by dislocation", "Substitutional Sc at the ⟨100⟩ edge dislocation in bcc elements, by host"], "definition": "The defect's energy in the perfect crystal less that at its best place found at the core, each over the same cell without it, so that a positive value means attraction. The defect is defined by the atoms added and removed, and may take any shape.", "cell": "A periodic cell of 588 atoms, 8.9 Å long along the line, has two straight dislocations of opposite sign. Each lies 20 Å from the nearest other, and the cell was strained to cancel its mean normal stresses across the line, which leaves shear stresses of up to 0.7 GPa. One dislocation takes the defect.", "method": "Plane-wave PAW DFT in our DFT code, at 0 K, with no vibrations or spin–orbit coupling. Every run has a cutoff of 330 eV (the middle of its fade, and below the program's default for many elements), with our DFT code's larger frozen core for W, and Gaussian smearing of 0.25 eV. PBEsol relaxed the structures, at its own lattice. The values in r²SCAN and RPBE are single points on those, scaled to each one's own volume. Each supercell's energy follows our DFT code's search for lower electronic states, magnetic ones included. The reference is a perfect supercell of 252 atoms with the same length along the line. Forces are under 0.02 eV/Å, with the atoms over 11 Å across the line from the defect held, on a 1×1×2 k-mesh that is shifted by a quarter step. Half-shifted meshes of 2×2×7 and 3×3×7 in the two cells, run from the same moments with no new search, change PBEsol's binding by +0.03 eV, which is added to each method's value. They also decide between places within 0.08 eV.", "search": "At the core the learned potential PET-MAD made 47 relaxations, from unlike sites and from random leaps. DFT relaxed 4 structures: the lowest of those and some sites picked for their strain or bonding. The perfect crystal was searched likewise, with 1 in DFT.", "known_errors": "This kind of calculation narrowly missed its check against measurements. r²SCAN gave 9 of 13 bindings within a factor of 1.5 (median error 18%), while H in Al, N in Fe, O in Ta and Ag in Al were 36 to 70% too weak. Differences between like cases had 13 of 16 signs right, but a median error of 53%, where 50% was allowed. That covers only the hosts Al, Fe, Ni, Cu, Ag, Ta and W. In a test with embedded-atom potentials, this cell bound a vacancy 3% more strongly in W and 0% more strongly in Fe than a cell over twice as wide. In 5 DFT repeats, a line at least half as long again changed the binding by 0.015 eV (3%) on average. In 11 random cases, a search twice as wide and from another seed changed none by over 0.03 eV (3%). On nine bindings in Al, Cu, Mo and W, eight of them in smaller cells, r²SCAN in VASP differed by 0.012 eV (2%) on average, and by at most 0.035 eV (9%). On 27 in Al, Nb and Ta it differed by 0.029 eV (4%) on average, and most for Fe, whose moments differed too: by 0.12 eV (14%) in Ta, and by 0.23 eV in Nb, where our DFT code found no binding. In 58 tests of r²SCAN, PBEsol and RPBE on small cells, these settings gave forces within 0.5% of those at 600 eV with the default cores.", "binding_energy_eV": {"PBEsol": 1.35, "r²SCAN": 1.49, "RPBE": 1.35}, "agreement": "All find attraction. They span 0.14 eV, or 10% of their mean size.", "by_place": {"about": "PBEsol's binding at each unlike place that it relaxed, on the relaxations' mesh, plus the finer meshes' change of the best place's binding. So the other rows can be 0.1 eV off.", "columns": ["x from the core's middle (Å)", "y", "the clean site's volume (% over the crystal's)", "nearest atoms", "binding (eV)"], "rows": [[0.9, 1.0, 24.5, "7 W at 2.57–3.21 Å", 1.35], [-1.0, 1.1, 22.4, "7 W at 2.59–3.11 Å", 1.04], [16.0, -0.6, -0.1, "14 W at 2.76–3.16 Å", -0.05, "between the dislocations"], [0.7, -1.2, -5.7, "11 W at 2.64–3.25 Å", -0.52]]}, "structures_in_PBEsol": {"about": "Of the main states. Atoms are given in Å from the guest, with z along the line, and at the core y normal to {011}. The crystal's nearest neighbours are 2.73 Å apart. A Löwdin charge depends on its basis, and suits only a comparison of the two places.", "clean_core": {"atoms_unlike_the_crystal's_by_common_neighbour_analysis_in_4.46_ang_of_line": {"other": 10}}, "at_the_core": {"ang_from_the_core's_middle": 1.3, "side": "away from the extra half-plane (stretched)", "clean_site's_Voronoi_volume_percent_over_the_crystal's": 24.5, "nearest_atoms": "7 W at 2.57–3.21 Å", "ang_off_its_site": 0.61, "host_atoms_that_moved_over_0.3_bonds": 0, "Lowdin_charge_e": 0.34, "moment_added_to_the_cell_muB": 0.0, "atoms": ["Sc 0.00 0.00 0.00", "W -0.05 -2.57 0.00", "W 1.84 2.23 0.00", "W -1.85 2.25 0.00", "W 0.02 2.13 2.22", "W 0.02 2.13 -2.22", "W 2.28 0.14 -2.25", "W 2.28 0.14 2.25", "W -2.34 0.21 2.28", "W -2.34 0.21 -2.28", "W 1.31 -2.25 2.24", "W 1.31 -2.25 -2.24", "W 2.74 -2.12 0.00", "W -1.44 -2.24 2.22", "W -1.44 -2.24 -2.22", "W -2.84 -2.07 0.00", "W 3.87 0.22 0.00", "W -3.94 0.28 0.00"]}, "in_the_perfect_crystal": {"nearest_atoms": "14 W at 2.77–3.15 Å", "ang_off_its_site": 0.0, "host_atoms_that_moved_over_0.3_bonds": 0, "Lowdin_charge_e": 0.16, "moment_added_to_the_cell_muB": 0.0, "atoms": ["Sc 0.00 0.00 0.00", "W 1.60 2.26 0.00", "W -1.60 -2.26 0.00", "W 1.60 0.00 -2.26", "W -1.60 0.00 -2.26", "W 1.60 0.00 2.26", "W 1.60 -2.26 0.00", "W -1.60 0.00 2.26", "W -1.60 2.26 0.00", "W 0.00 2.23 -2.23", "W 0.00 -2.23 2.23", "W 0.00 2.23 2.23", "W 0.00 -2.23 -2.23", "W 3.15 0.00 0.00", "W -3.15 0.00 0.00"]}}, "run_times": ["PBEsol relaxation of the host alone in the dipole's cell, with a search for lower electronic states, in our DFT code (588 atoms): 131 s on one H200.", "a search of a defect's sites and shapes, with the learned potential PET-MAD, 2 runs (252 to 588 atoms): 81 to 195 s each on 16 vCPUs (AMD EPYC, Intel Xeon).", "PBEsol relaxation of the defect in the dipole's cell, with a search for lower electronic states, in our DFT code, 4 runs (588 atoms): 124 to 143 s each on one H100.", "PBEsol single point of the host alone in the dipole's cell, on a finer mesh, in our DFT code (588 atoms): 66 s on one H200.", "PBEsol single point of the defect in the dipole's cell, on a finer mesh, in our DFT code (588 atoms): 67 s on one H100.", "r²SCAN single point of the defect in the dipole's cell, with a search for lower electronic states, in our DFT code (588 atoms): 191 s on one H100.", "r²SCAN single point of the host alone in the dipole's cell, with a search for lower electronic states, in our DFT code (588 atoms): 182 s on one H200.", "RPBE single point of the defect in the dipole's cell, with a search for lower electronic states, in our DFT code (588 atoms): 108 s on one H100.", "RPBE single point of the host alone in the dipole's cell, with a search for lower electronic states, in our DFT code (588 atoms): 100 s on one H200.", "PBEsol relaxation of the host alone in the perfect supercell, with a search for lower electronic states, in our DFT code (252 atoms): 553 s on 16 vCPUs (AMD EPYC).", "PBEsol relaxation of the defect in the perfect supercell, with a search for lower electronic states, in our DFT code (252 atoms): 27 s on one H100.", "PBEsol single point of the host alone in the perfect supercell, on a finer mesh, in our DFT code (252 atoms): 38 s on one H200.", "PBEsol single point of the defect in the perfect supercell, on a finer mesh, in our DFT code (252 atoms): 28 s on one H100.", "r²SCAN single point of the defect in the perfect supercell, with a search for lower electronic states, in our DFT code (252 atoms): 36 s on one H100.", "r²SCAN single point of the host alone in the perfect supercell, with a search for lower electronic states, in our DFT code (252 atoms): 1,137 s on 16 vCPUs (AMD EPYC).", "RPBE single point of the defect in the perfect supercell, with a search for lower electronic states, in our DFT code (252 atoms): 24 s on one H100.", "RPBE single point of the host alone in the perfect supercell, with a search for lower electronic states, in our DFT code (252 atoms): 642 s on 16 vCPUs (AMD EPYC)."]}